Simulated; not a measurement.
{"material": "I4/mmm La₂BiO₂(103) on I4₁/amd TbPO₄(110)", "family": "metals on semiconductors and insulators", "design": {"substrate": "TbPO4", "film": "La2BiO2", "fit": 1}, "method": "One abrupt interface between two stoichiometric slabs in vacuum, at 0 K, with the film strained to the substrate. Indices are on the axes of each space group's standard setting. Each crystal was relaxed beforehand in r²SCAN+rVV10 in VASP. The learned potential PET-MAD ranked its faces and endings, and with D3 chose the arrangement, and but for magnetic metals and some other magnets set the film's thinning and inner displacements and each slab's far face, which DFT holds as they are. r²SCAN+rVV10 in our DFT code (PAW, 480 eV, dipole correction) relaxed up to 6 Å on each side of the interface, and the same atoms of each slab alone, for up to three pairs of endings. The values are those of the pair with the highest work of separation less the cost of its two cuts, which is the potential's less what the bare slabs gain in DFT. Band edges are those of the unstrained bulk crystals in HSE06, plus any spin–orbit shift from r²SCAN in VASP, lined up by the atoms' potentials in each slab's middle, and followed to the interface along any field there.", "check_against_measurements": {"summary": "The barriers were compared with published measurements on 249 pairs, whatever face was measured and with a pair's two barriers related by its measured gap, and were 0.45 eV off for electrons and 0.53 for holes (root mean square), with the largest misses on wide gaps. Their differences between two substrates under one metal beat predicting none, though for electrons only narrowly without the gaps of over 5 eV, but those between two metals on one substrate didn't: they were 0.44 eV off against 0.38, though 70% of those measured at 0.2 eV or more had the right sign. The works were compared with those of 62 pairs, mostly from liquid drops on ceramics or glass and then raised by 28% (the median by which the solid metals' calculated surface energies exceed their liquids' measured surface tensions), and were 0.76 J/m² too high on average, most of all on nitrides, SiC and diamond, and their differences were worse than predicting none (1.04 against 0.54 J/m²). The dipole is unchecked. Where two metals' barriers were calculated to differ by 0.65 eV or more, the measured difference was typically a third of that, so a ranking of metals is the calculation's, and may not hold in real contacts. The 25 electron barriers that were calculated at 0.6 eV or less, with 1.5 eV or more for holes, were 0.5 eV too low on average. About a fifth of the library was added after this comparison: most of its magnets, ordered alloys and semimetals, every crystal of over 24 atoms, and those with Pr, Nd or a noble gas. Eleven electron barriers with those metals, seven of them Cr's, were then 0.77 eV off, or 0.43 without Cr on BN, which was 2.2 eV too low. Three more were stopped unfinished.", "properties": {"electron barrier": {"bar": "missed, with an error in a change of substrate of 0.63 eV, against a bar of 0.40 and 1.31 for predicting no change", "least_change_taken_as_resolved": "0.65 eV"}, "hole barrier": {"bar": "missed, with an error in a change of substrate of 0.80 eV, against a bar of 0.40 and 1.71 for predicting no change", "least_change_taken_as_resolved": "0.8 eV"}}, "failed": {"a barrier's change between two metals on one substrate": "an error of 0.44 eV, against a bar of 0.40 and 0.38 for predicting no change", "work of separation": "an error in a change of 1.04 J/m², against a bar of 0.45 and 0.54 for predicting no change"}}, "known_limit": "Against measurements of liquid metals on crystals with a gap, this method's works of separation did worse than predicting no change. They are those of ideal, clean faces, and can be many times the measured ones, above all on diamond, SiC and nitrides. Where our DFT code holds a lanthanide's 4f shell in the core, it uses pslibrary's PAW files with an added f projector. That projector was set by agreement with VASP, so a repeat in VASP isn't wholly independent.", "warnings": ["The 4f electrons of Tb are held in the core, as for a trivalent atom, by pslibrary's PAW files with an added f projector that was set by agreement with VASP.", "Nothing tests how far the two crystals would react in time, or whether this interface could be grown. Other faces, endings or oxygen contents can give very different values."], "substrate": {"formula": "TbPO4", "space_group": "I4_1/amd", "lattice_lengths_A": [6.882, 6.882, 6.04], "face": "(110)", "cells_in_the_ending": 1, "outer_planes_before_relaxing": "O₂, TbP at 0.9 Å, O₂ at 1.7 Å, O₂ at 2.4 Å", "on_the_relaxed_bare_face": "each element's outermost atom lies at a depth of 0.0 Å for O, 0.8 Å for P and 1.0 Å for Tb", "hse06_gap_eV": 7.91, "r2scan_rvv10_gap_without_spin_orbit_coupling_eV": 6.7, "spin_orbit_coupling_included": true, "bare_ionisation_energy_eV": 8.93, "bare_electron_affinity_eV": 1.02}, "film": {"formula": "La2BiO2", "space_group": "I4/mmm", "lattice_lengths_A": [4.058, 4.058, 14.129], "face": "(103)", "cells_in_the_ending": 1, "outer_planes_before_relaxing": "O, La₂Bi at 0.8 Å, O at 1.5 Å", "on_the_relaxed_bare_face": "each element's outermost atom lies at a depth of 0.0 Å for O, 0.6 Å for Bi and 0.6 Å for La", "note": "The lattice lengths are the unstrained crystal's, and the bare levels the strained film's.", "bare_work_function_eV": 3.13}, "fit": "3 cells of La₂BiO₂(103) on 4 of TbPO₄(110), with [33-1] along [1-1-1], in 117.6 Å² and 252 atoms; the film is strained by +4.4% and −0.8% in the plane and −1.8% along its normal", "values": {"electron_barrier_eV": 2.83, "hole_barrier_eV": 5.07, "work_of_separation_J_per_m2": 0.77, "shortest_distance_across_A": 2.23, "interface_dipole_eV": -0.73}, "standard_errors": {}, "definitions": {"electron_barrier_eV": "The substrate's conduction edge less the Fermi level.", "hole_barrier_eV": "The Fermi level less the substrate's valence edge.", "work_of_separation_J_per_m2": "The energy to part the interface into two relaxed slabs, with the film still strained.", "shortest_distance_across_A": "The shortest distance between an atom of the substrate and one of the film.", "interface_dipole_eV": "How far joining raises the film's levels against the substrate's, from where a common vacuum level puts them."}, "search": ["the learned potential PET-MAD, with D3's dispersion, relaxed 32 placings, and has a work of separation of 0.88 J/m² for this one", "TbPO₄ ends, before relaxing and in one cell of its face, in O₂, TbP at 0.9 Å, O₂ at 1.7 Å, O₂ at 2.4 Å", "La₂BiO₂ ends, before relaxing and in one cell of its face, in O, La₂Bi at 0.8 Å, O at 1.5 Å", "the potential has no spin, and was given Y in place of Tb"], "other_endings": [], "bonding": "shortest distance across 2.23 Å (O–Tb, the film's atom first); contacts within 1.17 times their covalent radii and 0.7 Å of both atoms' shortest: O–Tb 1.7 per nm² at 2.23–2.26 Å, La–O 6.8 per nm² at 2.51–3.10 Å, La–P 1.7 per nm² at 3.09–3.51 Å, Bi–Tb 1.7 per nm² at 3.38–3.40 Å", "structure": {"cell_A": [[11.455, 0.0, 0.0], [-5.085, 10.264, 0.0], [0.0, 0.0, 44.8]], "symbols": "O O Tb P O O O O Tb P O O O O Tb P O O O O Tb P O O O O Tb P O O O O Tb P O O O O Tb P O O O O Tb P O O O O Tb P O O O O Tb P O O O O Tb P O O O O Tb P O O O O Tb P O O O O Tb P O O O O Tb P O O O O Tb P O O O O Tb P O O O O Tb P O O O O Tb P O O O O Tb P O O O O Tb P O O O O Tb P O O O O Tb P O O O O Tb P O O O O Tb P O O O O Tb P O O O O Tb P O O O O Tb P O O O O Tb P O O O O Tb P O O O O Tb P O O O O Tb P O O O La Bi La O O La Bi La O O La Bi La O O La Bi La O O La Bi La O O La Bi La O O La Bi La O O La Bi La O O La Bi La O O La Bi La O O La Bi La O O La Bi La O", "substrate_atoms": 192, "positions_from_the_learned_potential_A": [[4.51, 1.26, 6.94], [-1.32, 3.86, 6.93], [-2.22, 10.26, 7.94], [10.18, 2.56, 7.74], [3.18, 2.29, 8.63], [-0.0, 2.85, 8.64], [1.24, 0.35, 9.44], [1.94, 4.79, 9.45], [1.59, 2.57, 10.26], [11.45, 0.0, 10.29], [-0.21, 1.27, 11.14], [3.39, 3.87, 11.13], [0.53, 3.87, 11.84], [2.65, 1.26, 11.84], [-1.27, 2.57, 12.7], [2.86, 0.0, 12.7], [-0.91, 4.77, 13.55], [4.09, 0.36, 13.55], [2.82, 2.93, 14.28], [0.36, 2.2, 14.28], [-0.0, 0.0, 15.13], [1.59, 2.57, 15.13], [1.37, 3.83, 15.98], [1.81, 1.3, 15.98], [4.68, 1.3, 16.71], [-1.49, 3.83, 16.71], [2.86, 0.0, 17.56], [-1.27, 2.57, 17.56], [3.23, 2.2, 18.42], [-0.04, 2.93, 18.42], [1.23, 0.36, 19.15], [1.96, 4.77, 19.15], [1.59, 2.57, 20.0], [0.0, 0.0, 20.0], [-0.21, 1.26, 20.88], [3.39, 3.87, 20.86], [0.57, 3.87, 21.68], [2.64, 1.26, 21.57], [-1.25, 2.61, 22.4], [-2.22, 10.26, 22.41], [-0.9, 4.77, 23.38], [4.09, 0.33, 23.26], [2.95, 2.79, 24.12], [0.42, 2.26, 24.25], [0.0, 0.03, 24.69], [1.75, 2.44, 25.06], [1.84, 3.62, 26.04], [1.87, 1.1, 25.84], [1.97, 6.39, 6.94], [-3.86, 9.0, 6.93], [0.32, 5.13, 7.94], [7.64, 7.7, 7.74], [0.64, 7.42, 8.63], [-2.54, 7.98, 8.64], [-1.3, 5.48, 9.44], [-0.6, 9.92, 9.45], [-0.95, 7.7, 10.26], [8.91, 5.13, 10.29], [-2.75, 6.4, 11.14], [0.85, 9.0, 11.13], [-2.01, 9.0, 11.84], [0.11, 6.4, 11.84], [-3.81, 7.7, 12.7], [0.32, 5.13, 12.7], [-3.45, 9.9, 13.55], [1.55, 5.49, 13.55], [0.28, 8.06, 14.28], [-2.18, 7.34, 14.28], [-2.54, 5.13, 15.13], [-0.95, 7.7, 15.13], [-1.17, 8.96, 15.98], [-0.73, 6.44, 15.98], [2.13, 6.44, 16.71], [-4.03, 8.96, 16.71], [0.32, 5.13, 17.56], [-3.81, 7.7, 17.56], [0.69, 7.34, 18.42], [-2.59, 8.06, 18.42], [-1.31, 5.49, 19.15], [-0.59, 9.9, 19.15], [-0.95, 7.7, 20.0], [-2.54, 5.13, 20.0], [-2.74, 6.38, 20.87], [0.86, 9.01, 20.88], [-2.02, 8.99, 21.57], [0.13, 6.4, 21.68], [-3.8, 7.68, 22.36], [0.33, 5.13, 22.53], [-3.46, 9.92, 23.26], [1.57, 5.49, 23.4], [0.3, 7.99, 24.15], [-2.24, 7.36, 24.05], [8.77, 5.15, 24.87], [-1.01, 7.7, 24.95], [-1.21, 9.02, 25.71], [-0.95, 6.43, 25.82], [10.24, 1.26, 6.94], [4.41, 3.86, 6.93], [3.5, 10.26, 7.94], [4.46, 2.56, 7.74], [8.9, 2.29, 8.63], [5.73, 2.85, 8.64], [6.97, 0.35, 9.44], [7.67, 4.79, 9.45], [7.32, 2.57, 10.26], [5.73, 0.0, 10.29], [5.52, 1.27, 11.14], [9.12, 3.87, 11.13], [6.26, 3.87, 11.84], [8.38, 1.26, 11.84], [4.46, 2.57, 12.7], [8.59, 0.0, 12.7], [4.82, 4.77, 13.55], [9.82, 0.36, 13.55], [8.55, 2.93, 14.28], [6.09, 2.2, 14.28], [5.73, 0.0, 15.13], [7.32, 2.57, 15.13], [7.1, 3.83, 15.98], [7.54, 1.3, 15.98], [10.4, 1.3, 16.71], [4.24, 3.83, 16.71], [8.59, 0.0, 17.56], [4.46, 2.57, 17.56], [8.96, 2.2, 18.42], [5.68, 2.93, 18.42], [6.95, 0.36, 19.15], [7.68, 4.77, 19.15], [7.32, 2.57, 20.0], [5.73, 0.0, 20.0], [5.51, 1.26, 20.85], [9.14, 3.87, 20.87], [6.26, 3.88, 21.6], [8.36, 1.25, 21.62], [4.42, 2.56, 22.35], [3.49, 10.26, 22.46], [4.77, 4.76, 23.28], [9.79, 0.42, 23.34], [8.5, 3.08, 23.84], [6.11, 2.02, 23.76], [5.65, 0.04, 24.85], [7.29, 2.51, 24.6], [6.81, 3.64, 25.52], [7.74, 1.31, 25.43], [7.7, 6.39, 6.94], [1.87, 9.0, 6.93], [6.04, 5.13, 7.94], [1.91, 7.7, 7.74], [6.36, 7.42, 8.63], [3.18, 7.98, 8.64], [4.43, 5.48, 9.44], [5.12, 9.92, 9.45], [4.78, 7.7, 10.26], [3.18, 5.13, 10.29], [2.98, 6.4, 11.14], [6.58, 9.0, 11.13], [3.72, 9.0, 11.84], [5.84, 6.4, 11.84], [1.91, 7.7, 12.7], [6.05, 5.13, 12.7], [2.28, 9.9, 13.55], [7.28, 5.49, 13.55], [6.0, 8.06, 14.28], [3.55, 7.34, 14.28], [3.18, 5.13, 15.13], [4.78, 7.7, 15.13], [4.56, 8.96, 15.98], [5.0, 6.44, 15.98], [7.86, 6.44, 16.71], [1.69, 8.96, 16.71], [6.05, 5.13, 17.56], [1.91, 7.7, 17.56], [6.41, 7.34, 18.42], [3.14, 8.06, 18.42], [4.41, 5.49, 19.15], [5.14, 9.9, 19.15], [4.78, 7.7, 20.0], [3.18, 5.13, 20.0], [2.97, 6.38, 20.89], [6.58, 9.01, 20.86], [3.76, 8.99, 21.65], [5.8, 6.4, 21.58], [1.93, 7.7, 22.46], [6.01, 5.14, 22.43], [2.27, 9.85, 23.32], [7.21, 5.54, 23.31], [6.05, 8.11, 23.9], [3.6, 7.4, 24.24], [3.2, 5.17, 24.88], [4.97, 7.66, 24.93], [5.05, 8.86, 25.91], [5.3, 6.33, 25.62], [5.92, 1.1, 37.87], [2.76, 10.17, 37.16], [2.3, 3.34, 37.25], [6.22, 3.29, 37.17], [8.14, 2.09, 36.41], [3.15, 9.93, 34.9], [3.0, 5.29, 34.21], [4.67, 1.87, 34.21], [8.54, 1.85, 34.04], [1.15, 4.07, 33.37], [3.45, 4.99, 31.88], [5.37, 3.8, 31.09], [7.41, 0.54, 30.85], [1.58, 3.83, 31.06], [3.5, 2.68, 30.26], [5.73, 3.52, 28.56], [7.57, 2.38, 27.63], [3.88, 9.35, 28.35], [3.73, 2.41, 27.93], [5.51, 0.97, 26.94], [8.04, 4.52, 37.87], [-1.49, 3.33, 37.16], [4.43, 6.76, 37.25], [-3.11, 6.71, 37.17], [-1.19, 5.52, 36.41], [-1.09, 3.09, 34.9], [5.12, 8.71, 34.21], [6.79, 5.29, 34.21], [-0.79, 5.27, 34.04], [3.27, 7.49, 33.37], [5.6, 8.37, 31.9], [7.5, 7.18, 31.17], [9.16, 3.36, 30.78], [3.75, 7.17, 31.07], [5.68, 5.93, 30.3], [7.8, 7.04, 28.8], [-1.44, 5.84, 28.26], [-0.36, 2.44, 28.41], [6.11, 5.75, 27.93], [8.35, 4.88, 27.05], [-1.29, 7.94, 37.87], [0.63, 6.75, 37.16], [-4.9, 10.18, 37.25], [-0.99, 10.13, 37.17], [0.93, 8.94, 36.41], [1.03, 6.51, 34.9], [0.87, 1.87, 34.21], [-2.54, 8.72, 34.21], [1.33, 8.69, 34.04], [10.48, 0.65, 33.37], [1.35, 1.63, 31.9], [3.26, 0.48, 31.24], [-0.4, 7.4, 31.48], [11.0, 0.31, 31.1], [-3.61, 9.41, 30.36], [3.56, 0.33, 28.88], [0.44, 9.3, 28.39], [2.54, 6.3, 27.98], [-3.19, 9.21, 28.09], [-1.28, 8.03, 28.16]], "relaxed_positions_A": [[4.51, 1.26, 6.94], [-1.32, 3.86, 6.93], [-2.22, 10.26, 7.94], [10.18, 2.56, 7.74], [3.18, 2.29, 8.63], [-0.0, 2.85, 8.64], [1.24, 0.35, 9.44], [1.94, 4.79, 9.45], [1.59, 2.57, 10.26], [11.45, 0.0, 10.29], [-0.21, 1.27, 11.14], [3.39, 3.87, 11.13], [0.53, 3.87, 11.84], [2.65, 1.26, 11.84], [-1.27, 2.57, 12.7], [2.86, 0.0, 12.7], [-0.91, 4.77, 13.55], [4.09, 0.36, 13.55], [2.82, 2.93, 14.28], [0.36, 2.2, 14.28], [0.0, 0.0, 15.13], [1.59, 2.57, 15.13], [1.37, 3.83, 15.98], [1.81, 1.3, 15.98], [4.68, 1.3, 16.71], [-1.49, 3.83, 16.71], [2.86, 0.0, 17.56], [-1.27, 2.57, 17.56], [3.23, 2.2, 18.42], [-0.04, 2.93, 18.42], [1.23, 0.36, 19.15], [1.96, 4.77, 19.15], [1.59, 2.57, 20.0], [0.0, 0.0, 20.0], [-0.22, 1.26, 20.86], [3.4, 3.86, 20.83], [0.57, 3.88, 21.64], [2.63, 1.25, 21.56], [-1.23, 2.59, 22.44], [-2.24, 10.26, 22.43], [-0.91, 4.77, 23.34], [4.06, 0.35, 23.29], [2.93, 2.92, 24.01], [0.46, 2.25, 24.18], [-0.04, 0.06, 24.84], [1.8, 2.42, 24.96], [1.84, 3.54, 26.02], [2.07, 1.06, 25.62], [1.97, 6.39, 6.94], [-3.86, 9.0, 6.93], [0.32, 5.13, 7.94], [7.64, 7.7, 7.74], [0.64, 7.42, 8.63], [-2.54, 7.98, 8.64], [-1.3, 5.48, 9.44], [-0.6, 9.92, 9.45], [-0.95, 7.7, 10.26], [8.91, 5.13, 10.29], [-2.75, 6.4, 11.14], [0.85, 9.0, 11.13], [-2.01, 9.0, 11.84], [0.11, 6.4, 11.84], [-3.81, 7.7, 12.7], [0.32, 5.13, 12.7], [-3.45, 9.9, 13.55], [1.55, 5.49, 13.55], [0.28, 8.06, 14.28], [-2.18, 7.34, 14.28], [-2.54, 5.13, 15.13], [-0.95, 7.7, 15.13], [-1.17, 8.96, 15.98], [-0.73, 6.44, 15.98], [2.13, 6.44, 16.71], [-4.03, 8.96, 16.71], [0.32, 5.13, 17.56], [-3.81, 7.7, 17.56], [0.69, 7.34, 18.42], [-2.59, 8.06, 18.42], [-1.31, 5.49, 19.15], [-0.59, 9.9, 19.15], [-0.95, 7.7, 20.0], [-2.54, 5.13, 20.0], [-2.76, 6.39, 20.85], [0.87, 9.0, 20.86], [-2.0, 8.99, 21.59], [0.11, 6.4, 21.64], [-3.81, 7.7, 22.43], [0.32, 5.14, 22.5], [-3.5, 9.91, 23.24], [1.55, 5.49, 23.38], [0.28, 7.98, 24.15], [-2.27, 7.37, 24.13], [8.78, 5.11, 24.92], [-1.0, 7.67, 24.99], [-1.15, 8.97, 25.8], [-0.91, 6.38, 25.82], [10.24, 1.26, 6.94], [4.41, 3.86, 6.93], [3.5, 10.26, 7.94], [4.46, 2.56, 7.74], [8.9, 2.29, 8.63], [5.73, 2.85, 8.64], [6.97, 0.35, 9.44], [7.67, 4.79, 9.45], [7.32, 2.57, 10.26], [5.73, 0.0, 10.29], [5.52, 1.27, 11.14], [9.12, 3.87, 11.13], [6.26, 3.87, 11.84], [8.38, 1.26, 11.84], [4.46, 2.57, 12.7], [8.59, 0.0, 12.7], [4.82, 4.77, 13.55], [9.82, 0.36, 13.55], [8.55, 2.93, 14.28], [6.09, 2.2, 14.28], [5.73, 0.0, 15.13], [7.32, 2.57, 15.13], [7.1, 3.83, 15.98], [7.54, 1.3, 15.98], [10.4, 1.3, 16.71], [4.24, 3.83, 16.71], [8.59, 0.0, 17.56], [4.46, 2.57, 17.56], [8.96, 2.2, 18.42], [5.68, 2.93, 18.42], [6.95, 0.36, 19.15], [7.68, 4.77, 19.15], [7.32, 2.57, 20.0], [5.73, 0.0, 20.0], [5.5, 1.27, 20.83], [9.15, 3.86, 20.85], [6.26, 3.9, 21.58], [8.37, 1.25, 21.6], [4.43, 2.57, 22.37], [3.5, 10.26, 22.46], [4.77, 4.77, 23.28], [9.8, 0.41, 23.33], [8.51, 3.06, 23.85], [6.11, 2.03, 23.75], [5.66, 0.04, 24.89], [7.28, 2.51, 24.62], [6.81, 3.66, 25.51], [7.69, 1.3, 25.46], [7.7, 6.39, 6.94], [1.87, 9.0, 6.93], [6.04, 5.13, 7.94], [1.91, 7.7, 7.74], [6.36, 7.42, 8.63], [3.18, 7.98, 8.64], [4.43, 5.48, 9.44], [5.12, 9.92, 9.45], [4.78, 7.7, 10.26], [3.18, 5.13, 10.29], [2.98, 6.4, 11.14], [6.58, 9.0, 11.13], [3.72, 9.0, 11.84], [5.84, 6.4, 11.84], [1.91, 7.7, 12.7], [6.05, 5.13, 12.7], [2.28, 9.9, 13.55], [7.28, 5.49, 13.55], [6.0, 8.06, 14.28], [3.55, 7.34, 14.28], [3.18, 5.13, 15.13], [4.78, 7.7, 15.13], [4.56, 8.96, 15.98], [5.0, 6.44, 15.98], [7.86, 6.44, 16.71], [1.69, 8.96, 16.71], [6.05, 5.13, 17.56], [1.91, 7.7, 17.56], [6.41, 7.34, 18.42], [3.14, 8.06, 18.42], [4.41, 5.49, 19.15], [5.14, 9.9, 19.15], [4.78, 7.7, 20.0], [3.18, 5.13, 20.0], [2.96, 6.39, 20.87], [6.59, 9.0, 20.84], [3.76, 8.99, 21.63], [5.81, 6.41, 21.58], [1.92, 7.7, 22.49], [6.01, 5.15, 22.44], [2.27, 9.86, 23.31], [7.23, 5.54, 23.31], [6.04, 8.08, 23.98], [3.55, 7.37, 24.17], [3.15, 5.15, 24.92], [4.88, 7.67, 24.93], [4.85, 8.86, 25.88], [5.17, 6.33, 25.66], [5.89, 1.15, 37.84], [2.73, 10.23, 37.14], [2.27, 3.39, 37.23], [6.19, 3.34, 37.15], [8.11, 2.15, 36.38], [3.12, 9.98, 34.88], [2.97, 5.34, 34.18], [4.64, 1.92, 34.18], [8.51, 1.9, 34.02], [1.12, 4.12, 33.35], [3.38, 5.05, 31.84], [5.31, 3.83, 31.09], [7.24, 0.55, 30.93], [1.52, 3.9, 31.02], [3.43, 2.69, 30.21], [5.68, 3.56, 28.55], [7.54, 2.41, 27.7], [3.86, 9.61, 28.44], [3.7, 2.37, 27.91], [5.48, 0.97, 26.94], [8.02, 4.57, 37.84], [-1.52, 3.38, 37.14], [4.4, 6.81, 37.23], [-3.14, 6.76, 37.15], [-1.22, 5.57, 36.38], [-1.12, 3.14, 34.88], [5.09, 8.76, 34.18], [6.76, 5.35, 34.18], [-0.82, 5.32, 34.02], [3.24, 7.54, 33.35], [5.53, 8.47, 31.86], [7.43, 7.25, 31.16], [9.0, 3.79, 31.08], [3.68, 7.24, 31.03], [5.59, 6.0, 30.28], [7.74, 7.03, 28.79], [-1.43, 5.75, 28.35], [-0.51, 1.64, 27.79], [6.03, 5.78, 27.96], [8.36, 4.83, 27.09], [-1.32, 7.99, 37.84], [0.6, 6.8, 37.14], [-4.93, 10.24, 37.23], [-1.02, 10.18, 37.15], [0.9, 8.99, 36.38], [1.0, 6.56, 34.88], [0.84, 1.92, 34.18], [-2.57, 8.77, 34.18], [1.3, 8.74, 34.02], [10.45, 0.7, 33.35], [1.27, 1.7, 31.83], [3.2, 0.51, 31.23], [-0.5, 7.49, 31.45], [10.9, 0.41, 31.05], [-3.68, 9.47, 30.34], [3.58, 0.28, 28.89], [0.44, 9.26, 28.39], [2.3, 6.05, 28.09], [-3.16, 9.16, 28.1], [-1.24, 7.9, 28.17]], "largest_force_eV_per_A": 0.064}, "run_times": ["structure search with the learned potential PET-MAD and D3 (252 atoms): 1,199 s on 16 vCPUs (AMD EPYC).", "r²SCAN+rVV10 potentials and edges of a bulk crystal in our DFT code (12 atoms): 5 s on 16 vCPUs (AMD EPYC).", "HSE06 band edges of a bulk crystal in our DFT code (12 atoms): 36 s on 16 vCPUs (AMD EPYC).", "r²SCAN+rVV10 relaxation of a slab in our DFT code, 3 runs (60 to 252 atoms): 144 to 2,194 s each on 16 vCPUs (Intel Xeon).", "r²SCAN+rVV10 single point of a slab in our DFT code (252 atoms): 441 s on 60 vCPUs (AMD EPYC).", "r²SCAN+rVV10 single point of a slab in our DFT code, 2 runs (60 to 192 atoms): 93 to 276 s each on 16 vCPUs (AMD EPYC, Intel Xeon)."]}